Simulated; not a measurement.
{"formula": "La8CoGa3", "space_group": "P6_3mc", "property": "Bader charges", "method": {"name": "r²SCAN, with Bader's analysis of the density", "program": "our DFT code", "known_error": "In our tests on over 100 crystals, our DFT code's and VASP's mean charges of an element differed by 0.01 e in the median, and by about 0.3 e at most, in perchlorates, where our DFT code's match a calculation with all the electrons."}, "notes": ["Sites are numbered by element in the order of the structure's list, and are given only where an element's atoms differ by 0.05 e or more.", "A Bader charge is not an oxidation state: in a salt it's usually smaller, and in an alloy it also counts how the atoms share the space.", "Our own script averages the atoms' charges, and gives any maximum of the density on a bond between two like atoms of a non-metal or metalloid to those atoms.", "Electrons between the atoms, as in an electride, count as an atom's unless the density has a maximum there."], "caution": "The crystal's structure or ground state is in some doubt; see the notes after the results.", "structure": {"cell": {"a": 10.689, "c": 7.004}, "sites": [["La", "2a", 0, 0, 0], ["La", "2b", "1/3", "2/3", 0.1128], ["La", "6c", 0.1718, 0.8282, 0.786], ["La", "6c", 0.4615, 0.5385, 0.5071], ["Co", "2b", "1/3", "2/3", 0.7211], ["Ga", "6c", 0.1646, 0.8354, 0.2559]], "relaxed_in": "r²SCAN", "starting_structure": "a guess, made by putting other elements into another crystal's structure, and relaxing or resizing it with learned potentials"}, "values": {"mean_charges_e": {"La": 0.89, "Co": -1.8, "Ga": -1.78}, "charges_of_unlike_sites_e": {"La1": 0.91, "La2": 0.92, "La3": 0.93, "La4": 0.84}, "mean_basin_volumes_Å3": {"La": 27.1, "Co": 25.7, "Ga": 34.6}}, "ground_state": {"method": "r²SCAN", "program": "our DFT code", "energy_above_hull_meV_per_atom": 0, "magnetic_order": "antiferromagnetic", "kind_of_order_is_decided_in_this_method": false}, "notes_on_the_results": {"notes": ["The remaining notes are on the crystal's structure and ground state.", "The magnetic order is undecided, since the lowest states are too close to rank with confidence. DFT often gives a metal weak moments that the real one lacks, so this one's may not be real."]}, "run_times": {"this_property": ["Our DFT code, r²SCAN single point with Bader charges (24 atoms, 175 k-points, spin-polarised): 3.4 min on 16 vCPUs (AMD EPYC)."]}}